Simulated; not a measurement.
{"step": "H2O* + I* → HI* + OH*", "face": "W(110)", "method": "r²SCAN+rVV10 single points in two plane-wave PAW programs, our DFT code and VASP 6.6.1 (at 600 eV, mostly on its GW or hard potentials, with real-space projectors and from a rough start in RPBE), on a saddle and the minima on its two sides, as rev-vdW-DF2 made them from a learned potential's path. They share the slab of 64 atoms, the k-mesh and the smearing. Both values are without spin, so that they can be compared. rev-vdW-DF2 found no moment at the saddle, though r²SCAN may have a lower, magnetic state. The minima needn't be the lowest states of the reactants and products, and a star marks what is adsorbed. This tests the programs, and says nothing of the functional's own error.", "bonded": {"before": "O to 2 W; I to 3 W", "top": "O to 2 W; I to 2 W", "after": "O to 2 W; I to 2 W"}, "top_above_the_minimum_before_it_eV": {"our DFT code": 1.067, "VASP": 1.053, "difference": "0.014 eV, 1.3% of their mean size"}, "top_above_the_minimum_after_it_eV": {"our DFT code": 0.018, "VASP": 0.017, "difference": "0.001 eV, of values near zero"}, "run_times": ["r²SCAN+rVV10 single point on a slab in our DFT code, with a search for lower electronic states, 3 runs (68 atoms): 179 to 449 s each on 16 vCPUs (AMD EPYC, Intel Xeon)."]}